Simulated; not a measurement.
{"title": "Ordered monolayers of R–NH₂ (R = octadecyl) on bare Re(0001)", "method": "Plane-wave PAW DFT in VASP 6.6.1, at 0 K with no vibrations. rev-vdW-DF2 relaxed the structures, and r²SCAN+rVV10, optB88-vdW and BEEF-vdW are single points on those. The three vdW-DFs use VASP's recommended PAW datasets at 500 eV, and r²SCAN+rVV10 harder ones at 600 eV. The single points have real-space projectors, a dipole correction and on a metal a finer mesh of k-points than the relaxations. Smearing is Gaussian, of 0.15 eV on a metal and otherwise 0.03, and energies are extrapolated to none. At each density, rigid molecules with extended chains were packed from random starts, the learned potential PET-MAD-S with D3 relaxed and varied the best of those, and DFT relaxed the lowest few. The free molecule is the lowest of up to four conformers, with its chain extended.", "known_errors": "This kind of calculation missed our marks against measured monolayers, each of which was compared at its measured density, or else at the one with the lowest energy per molecule. For 33 layers the change of work function was off by 0.5 to 0.6 eV (69 to 87%, by the functional), mostly too negative, which is about as poor as guessing one value. Only 8 of those were measured from a clean face, and there rev-vdW-DF2 was off by 0.4 eV (56%). The tilts of 22 were off by 23° (109%), mostly too large. The thicknesses of 13 were off by 18%, and the densities of 18 by 19%, both mostly too small. The energies are unchecked. A second, harder search of 55 random layers found a packing over 0.1 eV lower for 3 of them, by up to 0.3 eV (16%). It moved their changes of work function, which depend strongly on the packing, by about 0.14 eV (12%) on average, and by up to 1.6 eV. Finer k-points moved 16 layers' energies by at most 0.02 eV (0.3% on average). The layer is a perfect crystal with at most three molecules in its cell, on a flat face. So small a cell can space the heads unevenly, which overstates a layer's crowding. A real layer has disordered chains, domains and pinholes, and may rebuild the face, as thiolates do on Cu, Ag and Au by binding adatoms. The search started from the stated form of the head, with acidic protons free to move, so another form may be lower. No barrier to forming the layer, or to its falling apart, was calculated. The energies leave out the entropy that a gas loses on binding, and any solvent, so they don't by themselves say which density forms. ", "face": {"name": "bare Re(0001)", "made": "The slab was cut from the bulk crystal, with 4 atomic layers. The lowest 2 are held at the bulk's places. It keeps the lattice constants of r²SCAN+rVV10, and was relaxed again in each layer's own cell."}, "molecule": {"formula": "C₁₈H₃₉N", "smiles": "NCCCCCCCCCCCCCCCCCC", "R": "octadecyl"}, "equation": "R–NH₂ → RNH₂*", "notation": "* marks what is on the face, and a negative energy is downhill from the clean face and the gas. A tilt is from the face's normal, and the thickness runs from the clean face's highest atom to each molecule's highest, both other than H, and is averaged over the cell's molecules. The change of work function is that of the vacuum level over the face, against that under the slab.", "layers": [{"molecules_per_nm²": 5.08, "area_per_molecule_Å²": 19.7, "molecules_in_the_cell": 1, "k_points": "10×10", "energy_of_the_equation_per_molecule_eV": {"rev-vdW-DF2": -2.27, "r²SCAN+rVV10": -2.39, "optB88-vdW": -2.88, "BEEF-vdW": -1.4}, "energy_per_area_in_rev-vdW-DF2_eV_per_nm²": -11.5, "change_of_work_function_eV": {"rev-vdW-DF2": -3.08, "r²SCAN+rVV10": -3.22, "optB88-vdW": -3.08, "BEEF-vdW": -3.07}, "work_function_of_the_clean_slab_eV": {"rev-vdW-DF2": 5.24, "r²SCAN+rVV10": 5.16, "optB88-vdW": 5.25, "BEEF-vdW": 5.23}, "tilt_of_each_tail_degrees": [32], "thickness_Å": 21.9, "gauche_bonds_within_the_cell's_tails": 0, "each_molecule's_bonds_to_the_face_Å": ["N–Re 2.32"], "packings_relaxed_with_the_potential": 61, "DFT's_other_packings_above_it_eV_per_molecule": [0.01, 0.02]}, {"molecules_per_nm²": 4.36, "area_per_molecule_Å²": 22.9, "molecules_in_the_cell": 2, "k_points": "4×9", "energy_of_the_equation_per_molecule_eV": {"rev-vdW-DF2": -2.39, "r²SCAN+rVV10": -2.5, "optB88-vdW": -2.98, "BEEF-vdW": -1.71}, "energy_per_area_in_rev-vdW-DF2_eV_per_nm²": -10.4, "change_of_work_function_eV": {"rev-vdW-DF2": -2.9, "r²SCAN+rVV10": -3.03, "optB88-vdW": -2.89, "BEEF-vdW": -2.87}, "work_function_of_the_clean_slab_eV": {"rev-vdW-DF2": 5.27, "r²SCAN+rVV10": 5.17, "optB88-vdW": 5.26, "BEEF-vdW": 5.23}, "tilt_of_each_tail_degrees": [41, 39], "thickness_Å": 19.7, "gauche_bonds_within_the_cell's_tails": 0, "each_molecule's_bonds_to_the_face_Å": ["N–Re 2.34", "N–Re 2.31"], "packings_relaxed_with_the_potential": 80, "DFT's_other_packings_above_it_eV_per_molecule": [0.0, 0.02]}, {"molecules_per_nm²": 3.81, "area_per_molecule_Å²": 26.2, "molecules_in_the_cell": 1, "k_points": "8×9", "energy_of_the_equation_per_molecule_eV": {"rev-vdW-DF2": -2.56, "r²SCAN+rVV10": -2.69, "optB88-vdW": -3.14, "BEEF-vdW": -1.87}, "energy_per_area_in_rev-vdW-DF2_eV_per_nm²": -9.8, "change_of_work_function_eV": {"rev-vdW-DF2": -2.65, "r²SCAN+rVV10": -2.75, "optB88-vdW": -2.64, "BEEF-vdW": -2.61}, "work_function_of_the_clean_slab_eV": {"rev-vdW-DF2": 5.33, "r²SCAN+rVV10": 5.18, "optB88-vdW": 5.26, "BEEF-vdW": 5.23}, "tilt_of_each_tail_degrees": [48], "thickness_Å": 17.5, "gauche_bonds_within_the_cell's_tails": 0, "each_molecule's_bonds_to_the_face_Å": ["N–Re 2.30"], "packings_relaxed_with_the_potential": 77, "DFT's_other_packings_above_it_eV_per_molecule": [0.0, 0.02]}], "between_the_densities": {"molecules_per_nm²_with_the_lowest_energy_per_molecule": {"rev-vdW-DF2": 3.81, "r²SCAN+rVV10": 3.81, "optB88-vdW": 3.81, "BEEF-vdW": 3.81}, "one_density_is_within_0.05_eV_of_the_lowest_in_every_method": true, "energy_of_each_added_molecule_eV": {"from 3.81 to 4.36 per nm²": {"rev-vdW-DF2": -1.2, "r²SCAN+rVV10": -1.2, "optB88-vdW": -1.8, "BEEF-vdW": -0.6}, "from 4.36 to 5.08 per nm²": {"rev-vdW-DF2": -1.5, "r²SCAN+rVV10": -1.7, "optB88-vdW": -2.3, "BEEF-vdW": 0.5}}, "note": "An added molecule's energy is a small difference between two layers, which magnifies their errors several times."}, "structure_of_one_layer": {"molecules_per_nm²": 5.08, "cell_Å": [[-0.0, 4.766, 0.0], [-4.127, -2.383, 0.0], [0.0, 0.0, 48.0]], "atoms_Å": ["Re 0.00 1.59 1.00 held", "Re -2.75 -1.59 3.23 held", "Re -0.01 1.61 5.53", "Re -2.75 3.18 7.62", "Re -2.75 1.59 1.00 held", "Re -1.38 0.79 3.23 held", "Re -2.77 1.59 5.54", "Re -1.38 0.80 7.62", "Re -1.38 -0.79 1.00 held", "Re 0.00 3.18 3.23 held", "Re -1.38 3.97 5.53", "Re -4.14 0.80 7.72", "N 0.10 3.10 10.03", "C 0.24 4.32 10.84", "C 0.65 4.07 12.29", "C 0.90 5.36 13.06", "C 1.42 5.14 14.48", "C 1.70 6.44 15.23", "C 2.26 6.20 16.63", "C 2.58 7.49 17.39", "C 3.15 7.25 18.79", "C 3.47 8.54 19.54", "C 4.05 8.29 20.93", "C 4.37 9.58 21.69", "C 4.96 9.33 23.08", "C 5.28 10.61 23.84", "C 5.87 10.37 25.23", "C 6.18 11.65 26.00", "C 6.74 11.42 27.40", "C 7.03 12.71 28.15", "C 7.57 12.48 29.56", "H 0.94 2.51 10.11", "H -0.71 2.54 10.32", "H -0.71 4.88 10.77", "H 0.99 4.95 10.33", "H -0.11 3.46 12.81", "H 1.58 3.46 12.30", "H -0.04 5.96 13.09", "H 1.62 5.98 12.49", "H 2.34 4.54 14.43", "H 0.69 4.54 15.05", "H 0.77 7.04 15.30", "H 2.41 7.05 14.65", "H 3.19 5.59 16.56", "H 1.55 5.60 17.22", "H 1.66 8.10 17.47", "H 3.29 8.10 16.80", "H 2.44 6.64 19.38", "H 4.07 6.64 18.70", "H 4.18 9.15 18.95", "H 2.55 9.15 19.63", "H 3.34 7.69 21.53", "H 4.97 7.68 20.85", "H 5.08 10.19 21.10", "H 3.45 10.19 21.79", "H 5.88 8.72 22.99", "H 4.25 8.72 23.68", "H 4.37 11.22 23.94", "H 5.99 11.23 23.25", "H 6.79 9.76 25.14", "H 5.16 9.75 25.82", "H 6.90 12.26 25.41", "H 5.26 12.26 26.07", "H 7.67 10.81 27.33", "H 6.03 10.81 27.98", "H 7.75 13.31 27.57", "H 6.11 13.31 28.20", "H 8.51 11.90 29.55", "H 6.85 11.91 30.17", "H 7.77 13.43 30.08"]}, "run_times": ["rev-vdW-DF2 relaxation of a molecule in VASP, with the learned potential PET-MAD-S choosing the steps, 2 runs (58 atoms): 467 to 495 s each on 32 vCPUs (AMD EPYC).", "single points of a molecule in VASP, in rev-vdW-DF2, optB88-vdW, BEEF-vdW (58 atoms): 461 s on 32 vCPUs (AMD EPYC).", "single points of a molecule in VASP, in r²SCAN+rVV10 (58 atoms): 605 s on 32 vCPUs (AMD EPYC).", "search over packings with the learned potential PET-MAD-S and D3, 2 runs (70 to 74 atoms): 288 to 307 s each on 16 vCPUs (AMD EPYC, Intel Xeon).", "rev-vdW-DF2 relaxation in VASP, with the learned potential PET-MAD-S choosing the steps, 10 runs (70 to 144 atoms): 1,707 to 18,238 s each on 32 vCPUs (AMD EPYC, Intel Xeon).", "rev-vdW-DF2 relaxation in VASP, with the learned potential PET-MAD-S choosing the steps, 7 runs (12 to 28 atoms): 374 to 1,717 s each on 16 vCPUs (AMD EPYC, Intel Xeon).", "single points in VASP, in rev-vdW-DF2, optB88-vdW, BEEF-vdW, 4 runs (70 to 144 atoms): 3,089 to 6,830 s each on 32 vCPUs (AMD EPYC).", "single points in VASP, in r²SCAN+rVV10, 6 runs (12 to 144 atoms): 2,700 to 8,710 s each on 32 vCPUs (AMD EPYC).", "single points in VASP, in rev-vdW-DF2, with spin, 3 runs (70 to 144 atoms): 1,138 to 3,171 s each on 32 vCPUs (AMD EPYC, Intel Xeon).", "single points in VASP, in rev-vdW-DF2, optB88-vdW, BEEF-vdW, 4 runs (12 to 28 atoms): 2,399 to 3,921 s each on 16 vCPUs (AMD EPYC).", "search over packings with the learned potential PET-MAD-S and D3 (144 atoms): 650 s on 32 vCPUs (Intel Xeon)."]}